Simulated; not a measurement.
{"material": "Pm-3m PbTiO₃(100) on Pnma CaSnO₃(010)", "family": "junctions of semiconductors and insulators", "design": {"substrate": "CaSnO3", "film": "PbTiO3 Pm-3m", "fit": 1}, "method": "One abrupt interface between two stoichiometric slabs in vacuum, at 0 K, with the film strained to the substrate. Indices are on the axes of each space group's standard setting. Each crystal was relaxed beforehand in r²SCAN+rVV10 in VASP. The learned potential PET-MAD ranked its faces and endings, and with D3 chose the arrangement, and but for magnetic metals and some other magnets set the film's thinning and inner displacements and each slab's far face, which DFT holds as they are. r²SCAN+rVV10 in our DFT code (PAW, 480 eV, dipole correction) relaxed up to 6 Å on each side of the interface, and the same atoms of each slab alone, for up to three pairs of endings. The values are those of the pair with the highest work of separation less the cost of its two cuts, which is the potential's less what the bare slabs gain in DFT. Band edges are those of the unstrained bulk crystals in HSE06, plus any spin–orbit shift from r²SCAN in VASP, lined up by the atoms' potentials in each slab's middle, and followed to the interface along any field there.", "check_against_measurements": {"summary": "The valence offsets were compared with published measurements on 103 pairs, whatever face was measured, and the conduction offsets on 40, many of them derived from measured gaps. They were 0.91 and 0.93 eV off (root mean square). Half of the valence offsets were within 0.38 eV, but 19 missed by over 1 eV, and the worst by 3.9 eV. Sorted afterwards, those with a face that is said to be made neutral by a partly filled plane, or with a warning of a field, did no better than predicting no change, and those with a gap of over 6 eV were about 1.2 eV off. The work and the dipole are unchecked. About a fifth of the library was added after this comparison: most of its magnets, ordered alloys and semimetals, every crystal of over 24 atoms, and those with Pr, Nd or a noble gas.", "properties": {"valence offset": {"bar": "missed, with a mean error in a change of 0.92 eV, against a bar of 0.35 and 1.76 for predicting no change", "least_change_taken_as_resolved": "0.95 eV"}, "conduction offset": {"bar": "missed, with a mean error in a change of 0.70 eV, against a bar of 0.35 and 1.42 for predicting no change", "least_change_taken_as_resolved": "0.95 eV"}}}, "warnings": ["Nothing tests how far the two crystals would react in time, or whether this interface could be grown. Other faces, endings or oxygen contents can give very different values."], "substrate": {"formula": "CaSnO3", "space_group": "Pnma", "lattice_lengths_A": [5.683, 7.885, 5.51], "face": "(010)", "cells_in_the_ending": 1, "outer_planes_before_relaxing": "Ca₂O₂, O₂ at 1.5 Å, Sn₂ at 2.0 Å, O₂ at 2.4 Å", "on_the_relaxed_bare_face": "each element's outermost atom lies at a depth of 0.0 Å for O, 0.2 Å for Ca and 2.0 Å for Sn", "hse06_gap_eV": 4.21, "r2scan_rvv10_gap_without_spin_orbit_coupling_eV": 3.25, "spin_orbit_coupling_included": true, "bare_ionisation_energy_eV": 6.11, "bare_electron_affinity_eV": 1.9}, "film": {"formula": "PbTiO3", "space_group": "Pm-3m", "lattice_lengths_A": [3.93, 3.93, 3.93], "face": "(100)", "cells_in_the_ending": 1, "outer_planes_before_relaxing": "TiO₂, PbO at 2.0 Å", "on_the_relaxed_bare_face": "each element's outermost atom lies at a depth of 0.0 Å for O, 0.1 Å for Ti and 1.8 Å for Pb", "note": "The lattice lengths are the unstrained crystal's, and the bare levels the strained film's.", "hse06_gap_eV": 2.71, "r2scan_rvv10_gap_without_spin_orbit_coupling_eV": 1.91, "spin_orbit_coupling_included": true, "bare_ionisation_energy_eV": 6.32, "bare_electron_affinity_eV": 3.61}, "fit": "2 cells of PbTiO₃(100) on 1 of CaSnO₃(010), with [01-1] along [001], in 31.3 Å² and 100 atoms; the film is strained by +2.3% and −0.9% in the plane and −0.3% along its normal", "values": {"valence_offset_eV": 1.31, "conduction_offset_eV": -0.19, "work_of_separation_J_per_m2": 2.91, "shortest_distance_across_A": 1.93, "interface_dipole_eV": 1.52, "alignment": "straddling (type I), with the lower conduction edge in PbTiO₃ and the higher valence edge in PbTiO₃"}, "standard_errors": {}, "definitions": {"valence_offset_eV": "The film's valence edge less the substrate's.", "conduction_offset_eV": "The film's conduction edge less the substrate's.", "work_of_separation_J_per_m2": "The energy to part the interface into two relaxed slabs, with the film still strained.", "shortest_distance_across_A": "The shortest distance between an atom of the substrate and one of the film.", "interface_dipole_eV": "How far joining raises the film's levels against the substrate's, from where a common vacuum level puts them."}, "search": ["the learned potential PET-MAD, with D3's dispersion, relaxed 32 placings of 4 pairs of endings, and has a work of separation of 3.00 J/m² for this one", "CaSnO₃ ends, before relaxing and in one cell of its face, in Ca₂O₂, O₂ at 1.5 Å, Sn₂ at 2.0 Å, O₂ at 2.4 Å", "PbTiO₃ ends, before relaxing and in one cell of its face, in TiO₂, PbO at 2.0 Å"], "other_endings": ["in the same DFT with CaSnO₃ ending in O₂, Sn₂ at 0.4 Å, O₂ at 0.9 Å, Ca₂O₂ at 2.4 Å, which ranks 0.66 J/m² behind: valence offset +0.89 eV, conduction offset −0.61 eV, dipole −0.36 eV and work of separation 2.24 J/m², with a bare ionisation energy of 7.57 eV for CaSnO₃ and Ti–O nearest across (its joined cell's furthest atom, of O, moved 0.63 Å)", "in the same DFT with CaSnO₃ ending in O₂, Sn₂ at 0.4 Å, O₂ at 0.9 Å, Ca₂O₂ at 2.4 Å and PbTiO₃ ending in PbO, TiO₂ at 2.0 Å, which ranks 0.86 J/m² behind: valence offset +1.10 eV, conduction offset −0.40 eV, dipole −1.16 eV and work of separation 2.05 J/m², with a bare ionisation energy of 7.57 eV for CaSnO₃, a bare ionisation energy of 5.31 eV for PbTiO₃ and O–Sn nearest across (its joined cell's furthest atom, of Pb, moved 0.22 Å)"], "bonding": "shortest distance across 1.93 Å (Ti–O, the film's atom first); contacts within 1.17 times their covalent radii and 0.7 Å of both atoms' shortest: Ti–O 6.4 per nm² at 1.93 Å, O–Ca 19.2 per nm² at 2.46–2.55 Å", "structure": {"cell_A": [[5.51, 0.0, 0.0], [0.0, 5.683, 0.0], [0.0, 0.0, 51.2]], "symbols": "O O Sn Sn O O Ca Ca O O O O Sn Sn O O Ca Ca O O O O Sn Sn O O Ca Ca O O O O Sn Sn O O Ca Ca O O O O Sn Sn O O Ca Ca O O Pb O Ti O O Pb O Ti O O Pb O Ti O O Pb O Ti O O Pb O Ti O O Pb O Ti O O Pb O Ti O O Pb O Ti O O Pb O Ti O O Pb O Ti O O", "substrate_atoms": 50, "positions_from_the_learned_potential_A": [[3.77, 1.11, 6.82], [4.5, 3.95, 6.82], [2.85, 2.87, 7.23], [5.42, 0.03, 7.23], [1.58, 4.45, 7.57], [1.17, 1.61, 7.57], [2.65, 0.29, 9.1], [0.1, 3.13, 9.1], [3.33, 2.62, 9.19], [4.93, 5.47, 9.19], [1.09, 1.69, 10.69], [1.66, 4.53, 10.69], [5.51, 5.68, 11.15], [2.75, 2.84, 11.14], [4.42, 3.98, 11.57], [3.84, 1.14, 11.57], [2.83, 5.38, 13.11], [5.43, 2.54, 13.11], [2.19, 3.06, 13.11], [0.57, 0.22, 13.11], [3.84, 1.14, 14.66], [4.42, 3.98, 14.66], [2.76, 2.84, 15.09], [0.0, 0.0, 15.09], [1.67, 4.54, 15.51], [1.09, 1.7, 15.51], [2.68, 0.31, 17.06], [0.08, 3.15, 17.06], [3.32, 2.62, 17.06], [4.94, 5.47, 17.06], [1.09, 1.7, 18.6], [1.67, 4.54, 18.6], [0.0, 0.0, 19.03], [2.76, 2.84, 19.03], [4.42, 3.98, 19.45], [3.84, 1.14, 19.45], [2.84, 5.38, 20.99], [5.43, 2.54, 20.99], [2.18, 3.06, 21.0], [0.58, 0.22, 21.0], [3.83, 1.12, 22.57], [4.43, 3.96, 22.57], [2.74, 2.83, 22.95], [0.02, 5.67, 22.95], [1.68, 4.54, 23.41], [1.07, 1.7, 23.41], [2.71, 0.27, 24.98], [0.04, 3.12, 24.98], [3.22, 2.65, 24.94], [5.04, 5.49, 24.94], [0.0, 3.26, 44.34], [5.51, 5.52, 44.38], [0.0, 0.11, 42.52], [1.43, 1.27, 42.49], [4.08, 1.27, 42.49], [0.01, 3.07, 40.46], [5.5, 5.54, 40.5], [5.51, 5.64, 38.54], [1.38, 1.37, 38.54], [4.13, 1.37, 38.54], [5.51, 2.79, 36.59], [5.51, 5.64, 36.59], [5.51, 5.64, 34.63], [1.38, 1.37, 34.63], [4.13, 1.37, 34.63], [5.51, 2.79, 32.67], [5.51, 5.64, 32.67], [0.02, 0.08, 30.71], [1.39, 1.32, 30.79], [4.12, 1.3, 30.68], [0.01, 3.07, 28.79], [0.13, 5.53, 28.75], [5.46, 0.14, 26.77], [1.22, 1.46, 26.55], [3.98, 1.2, 26.97], [2.76, 0.42, 44.34], [2.75, 2.68, 44.38], [2.76, 2.95, 42.52], [4.18, 4.12, 42.49], [1.32, 4.11, 42.49], [2.77, 0.23, 40.46], [2.75, 2.7, 40.5], [2.76, 2.79, 38.54], [4.13, 4.22, 38.54], [1.38, 4.22, 38.54], [2.76, 5.64, 36.59], [2.76, 2.79, 36.59], [2.76, 2.79, 34.63], [4.13, 4.22, 34.63], [1.38, 4.22, 34.63], [2.76, 5.64, 32.67], [2.76, 2.79, 32.67], [2.74, 2.92, 30.71], [4.15, 4.15, 30.68], [1.36, 4.16, 30.79], [2.76, 0.22, 28.79], [2.62, 2.69, 28.75], [2.8, 2.98, 26.77], [4.28, 4.04, 26.97], [1.53, 4.3, 26.55]], "relaxed_positions_A": [[3.77, 1.11, 6.82], [4.5, 3.95, 6.82], [2.85, 2.87, 7.23], [5.42, 0.03, 7.23], [1.58, 4.45, 7.57], [1.17, 1.61, 7.57], [2.65, 0.29, 9.1], [0.1, 3.13, 9.1], [3.33, 2.62, 9.19], [4.93, 5.47, 9.19], [1.09, 1.69, 10.69], [1.66, 4.53, 10.69], [5.51, 5.68, 11.15], [2.75, 2.84, 11.14], [4.42, 3.98, 11.57], [3.84, 1.14, 11.57], [2.83, 5.38, 13.11], [5.43, 2.54, 13.11], [2.19, 3.06, 13.11], [0.57, 0.22, 13.11], [3.84, 1.14, 14.66], [4.42, 3.98, 14.66], [2.76, 2.84, 15.09], [0.0, 0.0, 15.09], [1.67, 4.54, 15.51], [1.09, 1.7, 15.51], [2.68, 0.31, 17.06], [0.08, 3.15, 17.06], [3.32, 2.62, 17.06], [4.94, 5.47, 17.06], [1.09, 1.7, 18.6], [1.67, 4.54, 18.6], [0.0, 0.0, 19.03], [2.76, 2.84, 19.03], [4.42, 3.98, 19.45], [3.84, 1.14, 19.45], [2.84, 5.38, 21.0], [5.43, 2.54, 21.0], [2.18, 3.06, 20.99], [0.58, 0.22, 20.99], [3.84, 1.14, 22.55], [4.42, 3.98, 22.55], [2.74, 2.83, 22.95], [0.02, 5.68, 22.95], [1.69, 4.56, 23.39], [1.06, 1.71, 23.39], [2.71, 0.28, 24.99], [0.04, 3.12, 24.99], [3.22, 2.65, 24.93], [5.04, 5.49, 24.93], [0.0, 3.27, 44.35], [5.51, 5.53, 44.38], [0.0, 0.12, 42.52], [1.43, 1.28, 42.5], [4.08, 1.28, 42.5], [0.01, 3.08, 40.47], [5.5, 5.55, 40.51], [5.51, 5.64, 38.55], [1.38, 1.38, 38.55], [4.13, 1.38, 38.55], [5.51, 2.8, 36.59], [5.51, 5.64, 36.59], [5.51, 5.64, 34.63], [1.38, 1.38, 34.63], [4.13, 1.38, 34.63], [5.51, 2.8, 32.67], [5.51, 5.64, 32.67], [0.02, 0.08, 30.72], [1.4, 1.32, 30.78], [4.12, 1.32, 30.68], [0.01, 3.05, 28.8], [0.14, 5.55, 28.75], [5.46, 0.14, 26.78], [1.21, 1.47, 26.54], [3.97, 1.2, 26.97], [2.76, 0.43, 44.35], [2.75, 2.69, 44.38], [2.76, 2.96, 42.52], [4.18, 4.12, 42.5], [1.32, 4.12, 42.5], [2.77, 0.24, 40.47], [2.75, 2.7, 40.51], [2.75, 2.8, 38.55], [4.13, 4.22, 38.55], [1.38, 4.22, 38.55], [2.75, 5.64, 36.59], [2.75, 2.8, 36.59], [2.75, 2.8, 34.63], [4.13, 4.22, 34.63], [1.38, 4.22, 34.63], [2.75, 5.64, 32.67], [2.75, 2.8, 32.67], [2.74, 2.92, 30.72], [4.14, 4.16, 30.68], [1.36, 4.16, 30.78], [2.75, 0.21, 28.8], [2.62, 2.7, 28.75], [2.8, 2.98, 26.78], [4.29, 4.04, 26.97], [1.54, 4.31, 26.54]], "largest_force_eV_per_A": 0.064}, "run_times": ["structure search with the learned potential PET-MAD and D3 (100 atoms): 222 s on 16 vCPUs (Intel Xeon).", "r²SCAN+rVV10 potentials and edges of a bulk crystal in our DFT code, 2 runs (5 to 20 atoms): 6 to 7 s each on 16 vCPUs (AMD EPYC).", "HSE06 band edges of a bulk crystal in our DFT code (20 atoms): 8 s on 60 vCPUs (AMD EPYC).", "HSE06 band edges of a bulk crystal in our DFT code (5 atoms): 5 s on 16 vCPUs (AMD EPYC).", "r²SCAN+rVV10 relaxation of a slab in our DFT code, 7 runs (50 to 100 atoms): 47 to 460 s each on 16 vCPUs (AMD EPYC, Intel Xeon).", "r²SCAN+rVV10 single point of a slab in our DFT code, 7 runs (50 to 100 atoms): 27 to 117 s each on 16 vCPUs (Intel Xeon)."]}